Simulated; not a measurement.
{"formula": "ZrSnTe3", "space_group": "Pnma", "property": "Bader charges", "method": {"name": "r²SCAN+rVV10, with Bader's analysis of the density", "program": "our DFT code", "known_error": "In our tests on over 100 crystals, our DFT code's and VASP's mean charges of an element differed by 0.01 e in the median, and by about 0.3 e at most, in perchlorates, where our DFT code's match a calculation with all the electrons."}, "notes": ["Sites are numbered by element in the order of the structure's list, and are given only where an element's atoms differ by 0.05 e or more.", "A Bader charge is not an oxidation state: in a salt it's usually smaller, and in an alloy it also counts how the atoms share the space.", "Our own script averages the atoms' charges, and gives any maximum of the density on a bond between two like atoms of a non-metal or metalloid to those atoms.", "The values leave out spin–orbit coupling.", "The remaining notes are on the crystal's structure and ground state.", "The ground state's band edges weren't searched for again with spin–orbit coupling, so its gap with that may be too wide. The ground state's two gaps alone don't show whether spin–orbit coupling has inverted the bands.", "With spin–orbit coupling a gap in r²SCAN+rVV10 is usually too narrow, unless the bands are inverted, so it needn't be nearer the real one than the gap without."], "caution": "The crystal's structure or ground state is in some doubt; see the notes after the results.", "values": {"mean_charges_e": {"Zr": 1.79, "Sn": 0.68, "Te": -0.82}, "charges_of_unlike_sites_e": {"Te1": -0.94, "Te2": -0.84, "Te3": -0.69}, "mean_basin_volumes_Å3": {"Zr": 15.1, "Sn": 29.4, "Te": 40.2}}, "structure": {"cell": {"a": 10.41, "b": 4.1, "c": 15.469}, "sites": [["Zr", "4c", 0.1569, 0.25, 0.0465], ["Sn", "4c", 0.0573, 0.25, 0.6588], ["Te", "4c", 0.0151, 0.25, 0.8857], ["Te", "4c", 0.1693, 0.25, 0.4808], ["Te", "4c", 0.2647, 0.25, 0.2197]], "relaxed_in": "r²SCAN+rVV10", "starting_structure": "a guess, made by putting other elements into a known structure and scaling its cell"}, "ground_state": {"method": "r²SCAN+rVV10", "program": "our DFT code", "energy_above_hull_meV_per_atom": 22, "magnetic_order": "none"}, "notes_on_the_results": {"notes": ["The remaining notes are on the crystal's structure and ground state.", "In r²SCAN+rVV10, a gap as narrow as this crystal's is often half the real one, or less."]}, "run_times": {"this_property": ["Our DFT code, r²SCAN+rVV10 single point with Bader charges (20 atoms, 60 k-points): 24 s on 16 vCPUs (AMD EPYC)."]}}